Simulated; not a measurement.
{"formula": "Ca4Cu3Zn2As5", "space_group": "P6_3/mmc", "property": "band gap", "method": {"name": "HSE06, without phonons or spin–orbit coupling, but for the values that name the coupling", "program": "dft", "known_error": "In our tests on 80 compounds of Cu or Ag, HSE06 missed the measured gap by 0.35 eV on average, and was usually too narrow."}, "notes": ["The change that spin–orbit coupling makes to the gap is from HSE06 made self-consistent with it."], "structure": {"cell": {"a": 4.156, "c": 37.765}, "sites": [["Ca", "4e", 0, 0, 0.0923], ["Ca", "4e", 0, 0, 0.1974], ["Cu", "2c", "1/3", "2/3", 0.25], ["Cu", "4f", "1/3", "2/3", 0.6442], ["Zn", "4f", "1/3", "2/3", 0.0243], ["As", "2d", "1/3", "2/3", 0.75], ["As", "4f", "1/3", "2/3", 0.1449], ["As", "4f", "1/3", "2/3", 0.5444]], "relaxed_in": "r²SCAN", "starting_structure": "a guess, made by putting other elements into another crystal's structure, and relaxing or resizing it with learned potentials"}, "values": {"band_gap_eV": 0.6, "gap_type": "direct", "valence_top_at": "Γ", "conduction_bottom_at": "Γ", "least_direct_gap_eV": 0.6, "band_gap_with_spin_orbit_eV": 0.54, "least_direct_gap_with_spin_orbit_eV": 0.54}, "ground_state": {"method": "r²SCAN", "program": "dft", "energy_above_hull_meV_per_atom": 0, "band_gap_eV": 0.14, "magnetic_order": "none"}, "run_times": {"this_property": ["HSE06 single point with band energies, 2 runs (28 atoms, 49 k-points): 3.0 min (bands at 3 k-points) and 3.0 min (bands at 6 k-points) on 32 vCPUs (Intel Xeon).", "HSE06 single point with band energies, 2 runs (28 atoms, 16 k-points): 78 s (bands at 5 k-points) and 80 s (bands at 3 k-points) on 16 vCPUs (Intel Xeon).", "r²SCAN+SOC single point with band energies (28 atoms, 36 k-points, with a search for the band edges over many further k-points): 84 s on 16 vCPUs (Intel Xeon).", "HSE06+SOC single point (28 atoms, 16 k-points): 4.7 min on 32 vCPUs (Intel Xeon).", "HSE06+SOC single point with band energies (28 atoms, 16 k-points, bands at 3 k-points): 9.5 min on 32 vCPUs (Intel Xeon).", "Together these used 12 vCPU-hours."]}}